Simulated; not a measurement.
{"property": "local vibrational modes of a defect", "host": "bixbyite In₂O₃", "formula": "In2O3", "defect": "F on a site of O paired with N on a site of O", "symbol": "F_O–N_O", "charge": "0", "space_group_of_the_host": "Ia-3", "series": ["Local modes of N on a site of O paired with another defect, in bixbyite In₂O₃", "Local modes of F_O–N_O in bixbyite In₂O₃, by charge", "Local modes of F_O–N_O(0) across hosts"], "method": "Every value is calculated by DFT, and not measured, in the plane-wave PAW program VASP 6.6.1, and is in the meta-GGA r²SCAN unless it's under another method's name. The cell has 80 sites, on the lattice of r²SCAN in our DFT code, with one mean-value k-point, a cutoff of 500 eV and the PAW files F_GW_new, In_d, N_GW_new and O_GW_new. Each run began with a rough one in PBEsol. The form and spin that it starts from were the lowest at this charge in HSE06, in a search of many sites, shapes and spins in our DFT code, on an earlier build, in which this charge is stable for some Fermi levels. That leaves out states whose carrier spreads into the host's bands. Such a search misses a lower form in about 4% of cases. r²SCAN relaxed that start, and moved each light atom (N#1 and F#2) by ±0.02 Å along three axes. The other force constants began as the perfect supercell's in r²SCAN, with guessed springs for new bonds. Those that a local mode needs were then calculated, by further moves along it, until at least 95% of it lay along calculated moves. That analysis is by our own code. To compare methods, the screened hybrid HSE06 and the GGAs PBEsol and RPBE were each set to relax the defect in that cell, and to move it there along the highest of those modes, up to three (only the highest of a degenerate set), allowing for a small change in their shape. All keep that one lattice. Each method's own would change its values. There is no dispersion term, spin–orbit coupling, temperature or zero-point expansion of the lattice.", "lab_check": "For modes of heavier atoms, r²SCAN passed a check against 45 measured lines in semiconductors, with none in an oxide. It found no mode for one. Its harmonic values of the rest were 2.0% off on average and 9% at worst, and its changes between defects in one host were 8% off, with the right sign in 269 of the 270 that were over 3%. HSE06 was about 2% off, and PBEsol and RPBE 3 to 4% too low. Over both H and heavier atoms, 45 isotope shifts were 4.6% off. Most of the measured lines were read in abstracts, reviews and tables, and no mode in a gap of the host's bands was among them.", "known_error": "In 95 defects in oxides, nitrides and other crystals with wide gaps, a cell of about twice this size changed local modes by 0.5% on average and 2.6% at most, but for one that relaxed otherwise. A 2×2×2 k-mesh changed those of about 120 defects by 0.2% on average and 3% at most. Harder PAW files at 950 eV changed 115 defects' modes by 0.5% on average and 7% at most. Moving every atom changed three defects' by at most 0.2%. A mode near a band's edge can count as local in one cell and not in another, and one can be missed if it's weakly localised, above all in a gap, or if it lies mostly on a displaced neighbour. Under 1,000 cm⁻¹ HSE06's values, which come from its forces, are now and then rough. ", "definitions": "A local mode here lies outside the perfect crystal's phonon bands (over 1% above their top, or in a gap and 2.5% clear of them), and has at least 30% of its kinetic energy on the light atoms and their neighbours. The defect's other atoms may have modes of their own, which are given apart, and only where they were calculated and lie over 2% above the bands. The point group is that of the atoms within about 3 Å of the defect, to 0.05 Å. Modes that it makes degenerate are given as one, at their mean, since the cell's shape and its k-points can split them, and can lower the point group too. Wavenumbers are harmonic unless they're called anharmonic, and are for each element's commonest isotope. Whether a mode shows in infrared absorption or Raman scattering isn't calculated. A light atom's force constants and own wavenumbers are with every other atom held, along its three principal axes, and aren't lines of a spectrum. Its quartiles are those of the wavenumbers among which its kinetic energy along that axis is shared once all atoms move. Inside the host's bands these are rough, since they rest mostly on the perfect crystal's force constants, and are no sharp lines. A small v is a vacancy.", "notes": ["The perfect host's force constants were calculated with the PAW file In_d_GW in place of In_d."], "structure_in_r²SCAN": {"shape": "One N lies on a 4-fold site of O, with 4 In at 2.12 to 2.17 Å. One F lies on a 4-fold site of O, with 4 In at 2.24 to 2.53 Å, 4 O at 2.68 to 2.87 Å and 1 N at 2.88 Å. Those two atoms are 2.88 Å apart.", "point_group": "C1", "atoms_Å": {"N#1": "0.000 0.000 0.000", "F#2": "-0.521 -0.193 2.826", "In#3": "0.836 1.380 1.377", "In#4": "1.118 -1.478 -1.045", "In#5": "-1.421 -1.226 1.007", "In#6": "-1.354 1.324 -1.060", "In#7": "-1.403 1.446 4.081", "In#8": "1.234 -0.869 4.099", "O#9": "-0.035 0.398 5.395", "O#10": "-2.341 -2.266 2.615"}, "largest_force_left_eV/Å": 0.002}, "electrons_in_r²SCAN": {"net_spin_μB": 0, "least_gap_within_one_spin_at_the_k_point_eV": 2.03, "energies_of_other_net_spins_above_it_unrelaxed_eV": {"2 μB": 2.15}}, "top_of_the_host's_phonon_bands_in_r²SCAN": "628 cm⁻¹, from the force constants of a perfect cell of 160 sites. Those lack the long-range field of the longest longitudinal optical waves, which may lie higher, or in a gap. Without that field a gap among the optical bands can also close, and a mode in it then isn't listed.", "local_modes": [{"r²SCAN_wavenumber_cm⁻¹": 675, "degeneracy": 1, "lies": "7% above the host's phonon bands", "shares_of_its_kinetic_energy": {"N#1": 0.81}, "moves_for_a_longest_of_1": {"N#1": "-0.18 0.92 0.35"}, "changes_of_bonds_with_those_moves": {"N#1–In#3": -0.79, "N#1–In#4": 0.95, "N#1–In#5": 0.26, "N#1–In#6": -0.52}, "direction_of_N#1's_move": "23° from a ⟨100⟩ direction", "isotopes_in_r²SCAN": [{"change": "¹⁵N in place of ¹⁴N at N#1", "wavenumber_cm⁻¹": 657, "shift_cm⁻¹": -17.9}], "by_method_cm⁻¹": {"r²SCAN": 675, "HSE06": 678, "PBEsol": 653, "RPBE": 675}, "methods'_range_as_%_of_their_mean": 3.6}], "light_atoms_in_r²SCAN": [{"atom": "N#1", "neighbours_Å": {"In#3": 2.121, "In#4": 2.128, "In#5": 2.13, "In#6": 2.17}, "principal_axes": [{"axis": "0.17 -0.91 -0.37", "force_constant_eV/Å²": 21.1, "own_wavenumber_cm⁻¹": 641, "quartiles_cm⁻¹": [670, 670, 670]}, {"axis": "0.95 0.24 -0.17", "force_constant_eV/Å²": 15.8, "own_wavenumber_cm⁻¹": 553, "quartiles_cm⁻¹": [520, 590, 610]}, {"axis": "0.25 -0.32 0.91", "force_constant_eV/Å²": 12.7, "own_wavenumber_cm⁻¹": 497, "quartiles_cm⁻¹": [480, 520, 540]}]}, {"atom": "F#2", "neighbours_Å": {"In#7": 2.244, "In#8": 2.271, "In#5": 2.277, "In#3": 2.533, "O#9": 2.681, "O#10": 2.766}, "principal_axes": [{"axis": "-0.26 -0.42 -0.87", "force_constant_eV/Å²": 9.71, "own_wavenumber_cm⁻¹": 373, "quartiles_cm⁻¹": [310, 340, 430]}, {"axis": "-0.88 0.48 0.03", "force_constant_eV/Å²": 4.91, "own_wavenumber_cm⁻¹": 265, "quartiles_cm⁻¹": [240, 250, 250]}, {"axis": "-0.40 -0.77 0.50", "force_constant_eV/Å²": 3.67, "own_wavenumber_cm⁻¹": 229, "quartiles_cm⁻¹": [200, 200, 220]}]}], "bonds_by_method_Å": {"mean from N#1 to In#3, In#4, In#5 and In#6": {"r²SCAN": 2.137, "HSE06": 2.135, "PBEsol": 2.136, "RPBE": 2.135}, "mean from F#2 to In#7, In#8 and In#5": {"r²SCAN": 2.264, "HSE06": 2.271, "PBEsol": 2.267, "RPBE": 2.269}}, "host_crystal": {"primitive_cell_Å": ["5.0785 5.0785 5.0785", "5.0785 -5.0785 -5.0785", "-5.0785 5.0785 -5.0785"], "supercell_matrices": {"80 sites": [[1, 0, 1], [0, 1, 1], [-1, -1, 0]]}}, "run_times": ["r²SCAN relaxation, force constants and local modes, in VASP, in the small cell (80 atoms): 2,696 s on 16 vCPUs (AMD EPYC).", "HSE06 relaxation and displacements, in VASP, in the small cell (80 atoms): 1,473 s on 32 vCPUs (AMD EPYC).", "PBEsol relaxation and displacements, in VASP, in the small cell (80 atoms): 525 s on 16 vCPUs (AMD EPYC).", "RPBE relaxation and displacements, in VASP, in the small cell (80 atoms): 406 s on 16 vCPUs (AMD EPYC).", "r²SCAN single point at another spin, in VASP, in the small cell (80 atoms): 295 s on 16 vCPUs (AMD EPYC)."]}